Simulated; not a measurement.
{"formula": "AgGa(SeO3)2", "space_group": "Pnma", "property": "band gap", "method": {"name": "HSE06, without phonons or spin–orbit coupling, but for the values that name the coupling", "program": "dft", "known_error": "In our tests on crystals other than halides to which it gave 4 to 6 eV, HSE06 missed 14 measured band gaps by 0.4 eV on average, nearly always too narrow, and 28 edges of absorption by as much, either way."}, "notes": ["The change that spin–orbit coupling makes to the gap is from HSE06 made self-consistent with it."], "values": {"band_gap_eV": 4.87, "gap_type": "direct", "valence_top_at": "Γ", "conduction_bottom_at": "Γ", "least_direct_gap_eV": 4.87, "band_gap_with_spin_orbit_eV": 4.77, "least_direct_gap_with_spin_orbit_eV": 4.77}, "structure": {"cell": {"a": 12.617, "b": 5.34, "c": 7.813}, "sites": [["Ag", "4c", 0.1227, 0.25, 0.0169], ["Ga", "4c", 0.3972, 0.25, 0.1991], ["Se", "4c", 0.2051, 0.25, 0.4846], ["Se", "4c", 0.436, 0.25, 0.7882], ["O", "4c", 0.3361, 0.25, 0.43], ["O", "4c", 0.481, 0.25, 0.9923], ["O", "8d", 0.0059, 0.0078, 0.8001], ["O", "8d", 0.2106, -0.0001, 0.6215]], "relaxed_in": "r²SCAN", "starting_structure": "a guess, made by putting other elements into another crystal's structure, and relaxing or resizing it with learned potentials"}, "ground_state": {"method": "r²SCAN", "program": "dft", "energy_above_hull_meV_per_atom": 0, "band_gap_eV": 3.57, "magnetic_order": "none"}, "run_times": {"this_property": ["HSE06 single point with band energies, 2 runs (40 atoms): 40 s (8 k-points, bands at 6 k-points) and 85 s (18 k-points, bands at 8 k-points) on 16 vCPUs (AMD EPYC).", "r²SCAN+SOC single point with band energies (40 atoms, 12 k-points, with a search for the band edges over many further k-points): 30 s on 16 vCPUs (AMD EPYC).", "HSE06+SOC single point (40 atoms, 8 k-points): 2.1 min on 32 vCPUs (AMD EPYC).", "Together these used 1.8 vCPU-hours."]}}